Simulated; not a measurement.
{"formula": "BaPt2Se3", "space_group": "P4_12_12", "property": "effective masses", "method": {"name": "r²SCAN+rVV10 without spin–orbit coupling or phonons, as the bare bands' conductivity masses, averaged over each edge's carriers at 300 K", "program": "The DFT code and BoltzTraP2 26.3.1", "known_error": "In our tests against HSE06 with spin–orbit coupling, r²SCAN's mean masses were 8% off for the electrons of 12 semiconductors and 13% off for the holes of nine, which were mostly too light."}, "notes": ["A carrier's mass is the harmonic mean over directions.", "The distance to the next band is the least at one k-point, among the states within 0.1 eV of the edge.", "Spin–orbit coupling on its heavy atoms can change the masses markedly.", "Coordinates of k are in the reciprocal axes of the conventional cell.", "The remaining notes are on the crystal's structure and ground state.", "The gap in r²SCAN+rVV10 is typically 20 to 30% too narrow, by our tests."], "values": {"electron_mass_mₑ": 0.87, "electron_masses_by_direction_mₑ": {"in the ab plane": 1.4, "along c": 0.5}, "electron_density_of_states_mass_mₑ": 3.9, "effective_density_of_conduction_states_at_300_K_per_cm3": 1.9e+20, "conduction_bottom_at": "near k = (0.31, 0.31, 0)", "distance_to_the_next_conduction_band_eV": 0.0, "hole_mass_mₑ": 2.6, "hole_masses_by_direction_mₑ": {"in the ab plane": 2.6, "along c": 2.7}, "hole_density_of_states_mass_mₑ": 2.6, "effective_density_of_valence_states_at_300_K_per_cm3": 1e+20, "valence_top_at": "Γ", "distance_to_the_next_valence_band_eV": 0.0}, "structure": {"cell": {"a": 7.038, "c": 12.952}, "sites": [["Ba", "4a", 0.1522, 0.1522, 0], ["Pt", "8b", 0.0068, 0.249, 0.3752], ["Se", "4a", 0.7432, 0.7432, 0], ["Se", "8b", 0.1418, 0.2565, 0.7449]], "relaxed_in": "r²SCAN+rVV10", "starting_structure": "a guess, made by putting other elements into another crystal's structure, and relaxing or resizing it with learned potentials"}, "ground_state": {"method": "r²SCAN+rVV10", "program": "dft", "energy_above_hull_meV_per_atom": 38, "magnetic_order": "none"}, "notes_on_the_results": {"notes": ["The conduction band comes within 0.02 eV of its bottom at a point near k = (0.4, 0, 0) too.", "The remaining notes are on the crystal's structure and ground state.", "Another structure of this formula, one built by analogy with a form of BaPt₂S₃, in space group P4_12_12 too but with its atoms arranged differently, lies 32 meV per atom below the crystal."]}, "run_times": {"this_property": ["r²SCAN+rVV10 single point with band energies, 6 runs (24 atoms, 16 k-points): from 27 s (bands at 18 k-points) to 5.4 min (bands at 320 k-points) on 16 vCPUs, summing to 20 min.", "r²SCAN+rVV10 single point with band energies (24 atoms, 16 k-points, bands at 1 k-point): 13 s on 4 vCPUs (AMD EPYC).", "BoltzTraP2, band interpolation and Boltzmann transport (24 atoms, 9 bands, 598 irreducible k-points): 8 s on 4 vCPUs (Intel Xeon).", "Together these used 5.4 vCPU-hours."]}}